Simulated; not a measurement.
{"series": "Sb clusters on bare β-Mo₂N(001)", "what_changes": "the number of atoms", "about": "These values are gathered from the members' own records, and the series may have further members that aren't given here. A pair of members is compared in the methods that have both. The methods disagree on it if two put it in opposite orders, each by more than any stated margin, and it's otherwise too close to tell if one is within that margin. Signs are counted likewise. A percentage is null where the mean size is within the margin. Agreement between methods doesn't show that they're right.", "quantities": [{"quantity": "binding of the last atom, against a lone adatom, in eV", "methods_and_checks": ["Slab DFT in our DFT code, on the lowest flat and heaped clusters that a search with learned potentials and DFT found. Each semilocal method relaxed those, and any hybrid's or VASP's values are single points. A positive binding is a gain. One that breaks or much stretches a bond of the slab counts as reacted, and is used only where no other was found, or where most clusters react. A cluster is heaped if an atom sits on top of others, or stands over 1.2 Å above one and clearly further from the slab, so an upright one counts. Any other is called flat, and can be tilted, puckered or even three-dimensional. Either may be a saddle. This method missed our own marks against measurements. In r²SCAN+rVV10, dimers' binding on metals had a median error of 47% (0.09 eV; always guessing the measured median gives 34%), too strong in 6 of 14, with the right sign in 10 of 11 changes over 0.1 eV. Lone atoms' binding, nearly all on metals, had a median error of 26% (0.53 eV; always guessing the measured median gives 15%), too strong in 21 of 26, with the right sign in 48 of 62 changes over 0.1 eV. Whether the flat cluster of six is the lower gave the observed wetting in 50 of 59 pairs, and wrongly said 'wets' in 9 and 'does not wet' in 0, while guessing that metals alone are wetted gets 50. No nitride, silica or passivated face was among these. The search can miss a form's lowest cluster, and the slab, its mesh or a sheet's cell can be too small. A search of twice the effort from another seed, on 25 random pairs whose surface mostly stays intact, ended over 0.1 eV lower for 8 of 129 structures and as much higher for 1 (by at most 1.2 eV, or 11% of that one's binding against free atoms). It found 6 forms that the first hadn't, and missed 3. With a denser mesh (and a metal one layer thicker) or a wider sheet, the binding per atom of 12 clusters of four against free atoms moved by at most 0.09 eV (2%). Heaped less flat moved by at most 0.11 eV (10% of its mean size), but for one case whose new search missed the lowest heap, by 2.0 eV."], "members": [{"member": "2 atoms", "note": "Its own record lists doubts.", "PBEsol": -1.71, "r²SCAN+rVV10": -1.77, "RPBE": -1.6}, {"member": "3 atoms", "note": "Its own record lists doubts.", "PBEsol": -0.12, "r²SCAN+rVV10": -0.19, "RPBE": -0.18}, {"member": "4 atoms", "note": "Its own record lists doubts.", "PBEsol": -0.29}], "agreement": {"margin": 0.05, "all methods": {"on_each_member's_sign": {"agree": 2, "disagree": 0}, "on_each_pair's_order": {"agree": 1, "disagree": 0}}, "r²SCAN+rVV10 against PBEsol": {"on_each_member's_sign": {"agree": 2, "disagree": 0}, "on_each_pair's_order": {"agree": 1, "disagree": 0}, "mean_difference": -0.065, "mean_absolute_difference_as_percent_of_the_mean_size": 7.1, "mean_absolute_difference_in_changes_between_members_as_percent_of_their_mean_size": 0.6}, "RPBE against PBEsol": {"on_each_member's_sign": {"agree": 2, "disagree": 0}, "on_each_pair's_order": {"agree": 1, "disagree": 0}, "mean_difference": 0.025, "mean_absolute_difference_as_percent_of_the_mean_size": 9.3, "mean_absolute_difference_in_changes_between_members_as_percent_of_their_mean_size": 10.7}}}, {"quantity": "heaped less flat, for the whole cluster (positive if flat is lower), in eV", "methods_and_checks": ["Slab DFT in our DFT code, on the lowest flat and heaped clusters that a search with learned potentials and DFT found. Each semilocal method relaxed those, and any hybrid's or VASP's values are single points. A positive binding is a gain. One that breaks or much stretches a bond of the slab counts as reacted, and is used only where no other was found, or where most clusters react. A cluster is heaped if an atom sits on top of others, or stands over 1.2 Å above one and clearly further from the slab, so an upright one counts. Any other is called flat, and can be tilted, puckered or even three-dimensional. Either may be a saddle. This method missed our own marks against measurements. In r²SCAN+rVV10, dimers' binding on metals had a median error of 47% (0.09 eV; always guessing the measured median gives 34%), too strong in 6 of 14, with the right sign in 10 of 11 changes over 0.1 eV. Lone atoms' binding, nearly all on metals, had a median error of 26% (0.53 eV; always guessing the measured median gives 15%), too strong in 21 of 26, with the right sign in 48 of 62 changes over 0.1 eV. Whether the flat cluster of six is the lower gave the observed wetting in 50 of 59 pairs, and wrongly said 'wets' in 9 and 'does not wet' in 0, while guessing that metals alone are wetted gets 50. No nitride, silica or passivated face was among these. The search can miss a form's lowest cluster, and the slab, its mesh or a sheet's cell can be too small. A search of twice the effort from another seed, on 25 random pairs whose surface mostly stays intact, ended over 0.1 eV lower for 8 of 129 structures and as much higher for 1 (by at most 1.2 eV, or 11% of that one's binding against free atoms). It found 6 forms that the first hadn't, and missed 3. With a denser mesh (and a metal one layer thicker) or a wider sheet, the binding per atom of 12 clusters of four against free atoms moved by at most 0.09 eV (2%). Heaped less flat moved by at most 0.11 eV (10% of its mean size), but for one case whose new search missed the lowest heap, by 2.0 eV."], "members": [{"member": "4 atoms", "note": "Its own record lists doubts.", "PBEsol": 2.87}, {"member": "6 atoms", "note": "Its own record lists doubts.", "PBEsol": 1.63, "r²SCAN+rVV10": 1.62, "RPBE": 1.23}]}]}